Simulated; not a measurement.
{"formula": "La2Rh5Sb2", "space_group": "P4/mmm", "property": "plasma frequency and Fermi velocity", "method": {"name": "r²SCAN", "program": "The DFT code and BoltzTraP2 26.3.1", "known_error": "In our tests on 28 metals, its plasma frequencies missed the measured ones by 13% in the median and were mostly too high, most of all in the magnets Fe and FeSn, at 1.7 and 2.6 times the measured."}, "notes": ["BoltzTraP2 interpolated the bands from 288 irreducible k-points. The sums over the Fermi surface are at 300 K, without spin–orbit coupling. The plasma frequency is Drude's, unscreened. All electrons are taken to have one mean free path λ, which isn't calculated. Correlations that make electrons heavier are left out."], "structure": {"cell": {"a": 4.477, "c": 9.121}, "sites": [["La", "1a", 0, 0, 0], ["La", "1b", 0, 0, 0.5], ["Rh", "1c", 0.5, 0.5, 0], ["Rh", "4i", 0, 0.5, 0.2144], ["Sb", "2h", 0.5, 0.5, 0.3384]], "relaxed_in": "r²SCAN", "starting_structure": "a guess, made by putting other elements into a known structure and scaling its cell"}, "values": {"plasma_frequency_eV": 3.18, "rms_fermi_velocity_1e5_m_per_s": 4.52, "resistivity_times_mean_free_path_1e-16_ohm_m2": 24.7, "lowest_plasma_frequency_eV": 3.15, "highest_plasma_frequency_eV": 3.23, "resistivity_times_mean_free_path_along_best_axis_1e-16_ohm_m2": 23.8, "resistivity_times_mean_free_path_along_worst_axis_1e-16_ohm_m2": 26.5}, "ground_state": {"method": "r²SCAN", "program": "dft", "energy_above_hull_meV_per_atom": 148, "magnetic_order": "none"}, "notes_on_the_results": {"notes": ["The plasma frequency is 3.15 eV in the ab plane and 3.23 along c, with a root mean square of 3.18. On their own k-mesh, these sums have 0.38 states per eV and atom at the Fermi level.", "The resistivity times λ is 23.8 × 10⁻¹⁶ Ω m² in the ab plane and 26.5 along c, with a harmonic mean of 24.7."]}, "run_times": {"this_property": ["r²SCAN single point with band energies (9 atoms, 294 k-points, bands at 50 k-points): 15 s on 4 vCPUs (AMD EPYC).", "r²SCAN single point with band energies, 4 runs (9 atoms, 294 k-points): from 11 s (bands at 126 k-points) to 23 s (bands at 320 k-points) on 16 vCPUs (AMD EPYC), summing to 68 s.", "BoltzTraP2, band interpolation and Boltzmann transport, 3 runs (9 atoms, 7 bands): from 4 s (50 irreducible k-points) to 6 s (288 irreducible k-points) on 4 vCPUs (AMD EPYC), summing to 15 s.", "Together these used 20 vCPU-minutes."]}}